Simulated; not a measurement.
{"series": "Adsorption of the hydrides of Si, P, S and Cl on Si(111), with one OH on each top Si atom, beyond DFT", "what_changes": "the element", "about": "These values are gathered from the members' own records, and the series may have further members that aren't given here. A pair of members is compared in the methods that have both. The methods disagree on it if two put it in opposite orders, each by more than any stated margin, and it's otherwise too close to tell if one is within that margin. Signs are counted likewise. A percentage is null where the mean size is within the margin. Agreement between methods doesn't show that they're right.", "quantities": [{"quantity": "adsorption energy, in eV", "methods_and_checks": ["Plane-wave PAW DFT, with one adsorbate in a periodic slab's cell. A learned potential proposed the poses, r²SCAN+rVV10 relaxed the best, and the other functionals took its lowest structure, which they relaxed again on metals and left as it was elsewhere, so another form may be lower in them. Each value is for the lowest structure found in which the adsorbate stays whole, counted from the clean slab and the free adsorbate, and is negative for binding. A member that reacted in every start, or in effect in its lowest structure, is missing. Reactions weren't searched for and no barrier was calculated, so a member with no remark on a lower product may be only metastable too. Members can also differ in their cell, as each one's coverage shows, and unlike surfaces in their slab's thickness and in how fully they're ended. The methods beyond DFT are single points on r²SCAN+rVV10's structures. The RPA takes the whole slab and PBEsol's orbitals, and rSE adds renormalised single excitations. A CCSD(T)-corrected value is RPA+rSE's on the slab, or failing that r²SCAN+rVV10's, plus CCSD(T)'s difference from it on a capped cluster."], "members": [{"member": "SiH4", "note": "0.9 per nm²; no bond to the surface; in r²SCAN+rVV10 its class is unchecked against measurements; in CCSD(T) its class is unchecked against measurements", "CCSD(T)-corrected": -0.19, "RPA+rSE": -0.2, "RPA": -0.14, "r²SCAN+rVV10": -0.2, "rev-vdW-DF2": -0.19, "RPBE-D3": -0.19, "HSE06-D3": -0.24, "ωB97M-V": -0.21}, {"member": "H2S", "note": "0.9 per nm²; hydrogen-bonded; in r²SCAN+rVV10 its class is unchecked against measurements; in CCSD(T) its class is unchecked against measurements", "CCSD(T)-corrected": -0.38, "RPA+rSE": -0.42, "RPA": -0.29, "r²SCAN+rVV10": -0.44, "rev-vdW-DF2": -0.44, "RPBE-D3": -0.41, "HSE06-D3": -0.48, "ωB97M-V": -0.37}, {"member": "HCl", "note": "0.9 per nm²; H bonded to the surface's O at 1.21 Å, hydrogen-bonded, with 1 Cl–H bond much stretched; in r²SCAN+rVV10 its class is unchecked against measurements; its own record has a doubt; in CCSD(T) its class is unchecked against measurements", "CCSD(T)-corrected": -0.36, "RPA+rSE": -0.4, "RPA": -0.23, "r²SCAN+rVV10": -0.56, "rev-vdW-DF2": -0.54, "RPBE-D3": -0.41, "HSE06-D3": -0.54, "ωB97M-V": -0.38}], "agreement": {"margin": 0.05, "all methods": {"on_each_member's_sign": {"agree": 3, "disagree": 0}, "on_each_pair's_order": {"agree": 2, "disagree": 1}}, "RPA+rSE against CCSD(T)-corrected": {"on_each_member's_sign": {"agree": 3, "disagree": 0}, "on_each_pair's_order": {"agree": 2, "disagree": 0, "too_close_to_tell": 1}, "mean_difference": -0.03, "mean_absolute_difference_as_percent_of_the_mean_size": 9.7, "mean_absolute_difference_in_changes_between_members_as_percent_of_their_mean_size": 15.8}, "RPA against CCSD(T)-corrected": {"on_each_member's_sign": {"agree": 3, "disagree": 0}, "on_each_pair's_order": {"agree": 2, "disagree": 0, "too_close_to_tell": 1}, "mean_difference": 0.09, "mean_absolute_difference_as_percent_of_the_mean_size": 29.0, "mean_absolute_difference_in_changes_between_members_as_percent_of_their_mean_size": 42.1}, "r²SCAN+rVV10 against CCSD(T)-corrected": {"on_each_member's_sign": {"agree": 3, "disagree": 0}, "on_each_pair's_order": {"agree": 2, "disagree": 0, "too_close_to_tell": 1}, "mean_difference": -0.09, "mean_absolute_difference_as_percent_of_the_mean_size": 29.0, "mean_absolute_difference_in_changes_between_members_as_percent_of_their_mean_size": 100.0}, "rev-vdW-DF2 against CCSD(T)-corrected": {"on_each_member's_sign": {"agree": 3, "disagree": 0}, "on_each_pair's_order": {"agree": 2, "disagree": 0, "too_close_to_tell": 1}, "mean_difference": -0.08, "mean_absolute_difference_as_percent_of_the_mean_size": 25.8, "mean_absolute_difference_in_changes_between_members_as_percent_of_their_mean_size": 94.7}, "RPBE-D3 against CCSD(T)-corrected": {"on_each_member's_sign": {"agree": 3, "disagree": 0}, "on_each_pair's_order": {"agree": 2, "disagree": 0, "too_close_to_tell": 1}, "mean_difference": -0.0267, "mean_absolute_difference_as_percent_of_the_mean_size": 8.6, "mean_absolute_difference_in_changes_between_members_as_percent_of_their_mean_size": 26.3}, "HSE06-D3 against CCSD(T)-corrected": {"on_each_member's_sign": {"agree": 3, "disagree": 0}, "on_each_pair's_order": {"agree": 2, "disagree": 0, "too_close_to_tell": 1}, "mean_difference": -0.11, "mean_absolute_difference_as_percent_of_the_mean_size": 35.5, "mean_absolute_difference_in_changes_between_members_as_percent_of_their_mean_size": 68.4}, "ωB97M-V against CCSD(T)-corrected": {"on_each_member's_sign": {"agree": 3, "disagree": 0}, "on_each_pair's_order": {"agree": 2, "disagree": 0, "too_close_to_tell": 1}, "mean_difference": -0.01, "mean_absolute_difference_as_percent_of_the_mean_size": 5.4, "mean_absolute_difference_in_changes_between_members_as_percent_of_their_mean_size": 15.8}}}]}